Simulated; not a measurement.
{"material": "Fm-3m ThP(100) on I4₁/amd ScPO₄(110)", "family": "metals on semiconductors and insulators", "design": {"substrate": "ScPO4", "film": "ThP", "fit": 1}, "method": "One abrupt interface between two stoichiometric slabs in vacuum, at 0 K, with the film strained to the substrate. Indices are on the axes of each space group's standard setting. Each crystal was relaxed beforehand in r²SCAN+rVV10 in VASP. The learned potential PET-MAD ranked its faces and endings, and with D3 chose the arrangement, and but for magnetic metals and some other magnets set the film's thinning and inner displacements and each slab's far face, which DFT holds as they are. r²SCAN+rVV10 in our DFT code (PAW, 480 eV, dipole correction) relaxed up to 6 Å on each side of the interface, and the same atoms of each slab alone, for up to three pairs of endings. The values are those of the pair with the highest work of separation less the cost of its two cuts, which is the potential's less what the bare slabs gain in DFT. Band edges are those of the unstrained bulk crystals in HSE06, plus any spin–orbit shift from r²SCAN in VASP, lined up by the atoms' potentials in each slab's middle, and followed to the interface along any field there.", "check_against_measurements": {"summary": "The barriers were compared with published measurements on 249 pairs, whatever face was measured and with a pair's two barriers related by its measured gap, and were 0.45 eV off for electrons and 0.53 for holes (root mean square), with the largest misses on wide gaps. Their differences between two substrates under one metal beat predicting none, though for electrons only narrowly without the gaps of over 5 eV, but those between two metals on one substrate didn't: they were 0.44 eV off against 0.38, though 70% of those measured at 0.2 eV or more had the right sign. The works were compared with those of 62 pairs, mostly from liquid drops on ceramics or glass and then raised by 28% (the median by which the solid metals' calculated surface energies exceed their liquids' measured surface tensions), and were 0.76 J/m² too high on average, most of all on nitrides, SiC and diamond, and their differences were worse than predicting none (1.04 against 0.54 J/m²). The dipole is unchecked. Where two metals' barriers were calculated to differ by 0.65 eV or more, the measured difference was typically a third of that, so a ranking of metals is the calculation's, and may not hold in real contacts. The 25 electron barriers that were calculated at 0.6 eV or less, with 1.5 eV or more for holes, were 0.5 eV too low on average. About a fifth of the library was added after this comparison: most of its magnets, ordered alloys and semimetals, every crystal of over 24 atoms, and those with Pr, Nd or a noble gas. Eleven electron barriers with those metals, seven of them Cr's, were then 0.77 eV off, or 0.43 without Cr on BN, which was 2.2 eV too low. Three more were stopped unfinished.", "properties": {"electron barrier": {"bar": "missed, with an error in a change of substrate of 0.63 eV, against a bar of 0.40 and 1.31 for predicting no change", "least_change_taken_as_resolved": "0.65 eV"}, "hole barrier": {"bar": "missed, with an error in a change of substrate of 0.80 eV, against a bar of 0.40 and 1.71 for predicting no change", "least_change_taken_as_resolved": "0.8 eV"}}, "failed": {"a barrier's change between two metals on one substrate": "an error of 0.44 eV, against a bar of 0.40 and 0.38 for predicting no change", "work of separation": "an error in a change of 1.04 J/m², against a bar of 0.45 and 0.54 for predicting no change"}}, "known_limit": "Against measurements of liquid metals on crystals with a gap, this method's works of separation did worse than predicting no change. They are those of ideal, clean faces, and can be many times the measured ones, above all on diamond, SiC and nitrides.", "warnings": ["Nothing tests how far the two crystals would react in time, or whether this interface could be grown. Other faces, endings or oxygen contents can give very different values."], "substrate": {"formula": "ScPO4", "space_group": "I4_1/amd", "lattice_lengths_A": [6.562, 6.562, 5.797], "face": "(110)", "cells_in_the_ending": 1, "outer_planes_before_relaxing": "O₂, ScP at 0.8 Å, O₂ at 1.7 Å, O₂ at 2.3 Å", "on_the_relaxed_bare_face": "each element's outermost atom lies at a depth of 0.0 Å for O, 0.8 Å for P and 1.0 Å for Sc", "hse06_gap_eV": 6.71, "r2scan_rvv10_gap_without_spin_orbit_coupling_eV": 5.22, "spin_orbit_coupling_included": false, "bare_ionisation_energy_eV": 9.3, "bare_electron_affinity_eV": 2.59}, "film": {"formula": "ThP", "space_group": "Fm-3m", "lattice_lengths_A": [5.854, 5.854, 5.854], "face": "(100)", "cells_in_the_ending": 1, "outer_planes_before_relaxing": "ThP, ThP at 2.9 Å", "on_the_relaxed_bare_face": "each element's outermost atom lies at a depth of 0.0 Å for P and 0.2 Å for Th", "note": "The lattice lengths are the unstrained crystal's, and the bare levels the strained film's.", "bare_work_function_eV": 2.9}, "fit": "5 cells of ThP(100) on 3 of ScPO₄(110), with [001] along [001], in 80.7 Å² and 184 atoms; the film is strained by −1.0% and −4.9% in the plane and +0.7% along its normal", "values": {"electron_barrier_eV": 1.04, "hole_barrier_eV": 5.67, "work_of_separation_J_per_m2": 0.71, "shortest_distance_across_A": 2.51, "interface_dipole_eV": -0.74}, "standard_errors": {}, "definitions": {"electron_barrier_eV": "The substrate's conduction edge less the Fermi level.", "hole_barrier_eV": "The Fermi level less the substrate's valence edge.", "work_of_separation_J_per_m2": "The energy to part the interface into two relaxed slabs, with the film still strained.", "shortest_distance_across_A": "The shortest distance between an atom of the substrate and one of the film.", "interface_dipole_eV": "How far joining raises the film's levels against the substrate's, from where a common vacuum level puts them."}, "search": ["the learned potential PET-MAD, with D3's dispersion, relaxed 32 placings, and has a work of separation of 0.90 J/m² for this one", "ScPO₄ ends, before relaxing and in one cell of its face, in O₂, ScP at 0.8 Å, O₂ at 1.7 Å, O₂ at 2.3 Å", "ThP ends, before relaxing and in one cell of its face, in ThP, ThP at 2.9 Å"], "other_endings": [], "bonding": "shortest distance across 2.51 Å (Th–O, the film's atom first); contacts within 1.17 times their covalent radii and 0.7 Å of both atoms' shortest: Th–O 5.0 per nm² at 2.51–2.55 Å", "structure": {"cell_A": [[3.071, 4.917, 0.0], [-13.342, 4.917, 0.0], [0.0, 0.0, 43.2]], "symbols": "O O Sc P O O O O Sc P O O O O Sc P O O O O Sc P O O O O Sc P O O O O Sc P O O O O Sc P O O O O Sc P O O O O Sc P O O O O Sc P O O O O Sc P O O O O Sc P O O O O Sc P O O O O Sc P O O O O Sc P O O O O Sc P O O O O Sc P O O O O Sc P O O O O Sc P O O O O Sc P O O O O Sc P O O O O Sc P O O O O Sc P O O O O Sc P O O Th P Th P Th P Th P Th P Th P Th P Th P Th P Th P Th P Th P Th P Th P Th P Th P Th P Th P Th P Th P", "substrate_atoms": 144, "positions_from_the_learned_potential_A": [[-3.62, 6.06, 6.82], [-9.04, 8.69, 6.81], [-5.14, 4.91, 7.84], [-9.07, 7.37, 7.6], [-4.88, 7.1, 8.49], [-7.8, 7.65, 8.5], [-6.63, 5.27, 9.22], [-9.12, 4.57, 9.23], [-6.34, 7.38, 10.01], [-7.87, 4.92, 10.06], [-8.05, 6.19, 10.9], [-7.69, 3.64, 10.89], [-7.35, 8.56, 11.52], [-5.32, 6.19, 11.52], [-9.07, 7.38, 12.36], [-5.14, 4.92, 12.36], [-11.83, 4.54, 13.2], [-3.91, 5.3, 13.2], [-5.11, 7.76, 13.85], [-7.56, 7.0, 13.85], [-7.87, 4.92, 14.68], [-6.34, 7.38, 14.68], [-9.6, 3.73, 15.52], [-6.14, 6.11, 15.52], [-3.4, 6.11, 16.17], [-9.27, 8.64, 16.17], [-5.14, 4.92, 17.0], [-9.07, 7.38, 17.0], [-4.83, 7.0, 17.84], [-7.84, 7.76, 17.84], [-6.64, 5.3, 18.49], [-9.1, 4.54, 18.49], [-6.34, 7.38, 19.32], [-7.87, 4.92, 19.32], [-8.06, 6.17, 20.23], [-7.68, 3.65, 20.18], [-7.34, 8.56, 20.97], [-5.26, 6.16, 20.78], [-9.07, 7.38, 21.7], [-5.09, 4.91, 21.62], [-11.84, 4.53, 22.67], [-3.89, 5.27, 22.51], [-5.05, 7.76, 23.04], [-7.52, 7.08, 23.41], [-7.71, 4.91, 23.88], [-6.11, 7.27, 24.06], [-9.0, 3.51, 25.09], [-5.89, 5.89, 24.65], [-9.09, 6.06, 6.82], [-1.17, 3.77, 6.81], [-10.61, 4.91, 7.84], [-1.2, 2.46, 7.6], [-10.35, 7.1, 8.49], [0.07, 2.74, 8.5], [-12.1, 5.27, 9.22], [1.83, 4.57, 9.23], [1.54, 2.46, 10.01], [-0.0, 0.0, 10.06], [-0.18, 1.27, 10.9], [-10.09, 8.56, 10.89], [0.52, 3.65, 11.52], [-10.79, 6.19, 11.52], [-1.2, 2.46, 12.36], [-10.61, 4.92, 12.36], [-0.89, 4.54, 13.2], [-9.38, 5.3, 13.2], [-10.58, 7.76, 13.85], [0.31, 2.08, 13.85], [0.0, 0.0, 14.68], [1.54, 2.46, 14.68], [1.34, 3.73, 15.52], [-11.61, 6.11, 15.52], [-8.87, 6.11, 16.17], [-1.4, 3.73, 16.17], [-10.61, 4.92, 17.0], [-1.2, 2.46, 17.0], [-10.3, 7.0, 17.84], [0.03, 2.84, 17.84], [-12.12, 5.3, 18.49], [1.85, 4.54, 18.49], [1.54, 2.46, 19.32], [0.0, 0.0, 19.32], [-0.19, 1.27, 20.18], [-10.09, 8.59, 20.23], [0.47, 3.67, 20.79], [-10.8, 6.19, 20.97], [-1.22, 2.45, 21.58], [-10.61, 4.92, 21.8], [-0.91, 4.56, 22.51], [-9.38, 5.3, 22.67], [-10.62, 7.67, 23.42], [0.26, 2.08, 23.04], [2.91, 4.92, 23.87], [1.31, 2.57, 24.06], [1.09, 3.95, 24.66], [-12.22, 6.32, 25.09], [-1.22, 1.14, 6.82], [-6.64, 3.77, 6.81], [0.33, 4.91, 7.84], [-3.6, 7.37, 7.6], [-2.48, 2.19, 8.49], [-5.4, 2.74, 8.5], [-1.16, 5.27, 9.22], [-3.65, 4.57, 9.23], [-3.94, 2.46, 10.01], [-2.4, 4.92, 10.06], [-2.58, 6.19, 10.9], [-2.22, 3.64, 10.89], [-4.95, 3.65, 11.52], [-2.92, 1.27, 11.52], [-6.67, 2.46, 12.36], [0.34, 4.92, 12.36], [-6.36, 4.54, 13.2], [1.56, 5.3, 13.2], [-2.71, 2.84, 13.85], [-5.16, 2.08, 13.85], [-2.4, 4.92, 14.68], [-3.94, 2.46, 14.68], [-4.13, 3.73, 15.52], [-0.67, 6.11, 15.52], [-1.0, 1.19, 16.17], [-6.87, 3.73, 16.17], [0.34, 4.92, 17.0], [-6.67, 2.46, 17.0], [-2.43, 2.08, 17.84], [-5.44, 2.84, 17.84], [-1.17, 5.3, 18.49], [-3.63, 4.54, 18.49], [-3.94, 2.46, 19.32], [-2.4, 4.92, 19.32], [-2.58, 6.17, 20.2], [-2.22, 3.66, 20.2], [-4.9, 3.61, 20.85], [-2.97, 1.3, 20.85], [-6.65, 2.47, 21.57], [0.29, 4.93, 21.63], [-6.36, 4.55, 22.42], [1.56, 5.29, 22.42], [-2.67, 2.78, 23.31], [-5.2, 2.14, 23.31], [-2.4, 4.92, 23.9], [-3.94, 2.46, 24.15], [-4.03, 3.77, 24.98], [-0.77, 6.07, 24.98], [-1.99, 2.93, 36.17], [-0.45, 5.39, 36.39], [-0.46, 5.4, 33.35], [-1.99, 2.94, 33.37], [-1.98, 2.97, 30.41], [-0.44, 5.43, 30.34], [-0.4, 5.46, 27.42], [-1.91, 3.01, 27.39], [-6.71, 5.88, 36.17], [-8.25, 3.43, 36.39], [-8.25, 3.43, 33.35], [-6.72, 5.89, 33.37], [-6.73, 5.83, 30.47], [-8.27, 3.38, 30.41], [-8.35, 3.34, 27.54], [-6.83, 5.77, 27.49], [-2.81, 6.87, 36.17], [-4.35, 4.41, 36.39], [-4.35, 4.41, 33.35], [-2.82, 6.87, 33.37], [-2.83, 6.84, 30.41], [-4.37, 4.38, 30.34], [-4.4, 4.35, 27.42], [-2.89, 6.8, 27.38], [1.91, 3.92, 36.17], [0.37, 1.46, 36.39], [0.37, 1.46, 33.35], [1.9, 3.92, 33.37], [1.93, 3.98, 30.47], [0.39, 1.52, 30.41], [0.48, 1.56, 27.54], [2.02, 4.04, 27.5], [-10.61, 4.9, 36.17], [-9.07, 7.36, 36.39], [-9.08, 7.36, 33.35], [-10.61, 4.9, 33.37], [-10.61, 4.9, 30.52], [-9.08, 7.36, 30.49], [-9.08, 7.36, 27.75], [-10.61, 4.9, 27.61]], "relaxed_positions_A": [[-3.62, 6.06, 6.82], [-9.04, 8.69, 6.81], [-5.14, 4.91, 7.84], [-9.07, 7.37, 7.6], [-4.88, 7.1, 8.49], [-7.8, 7.65, 8.5], [-6.63, 5.27, 9.22], [-9.12, 4.57, 9.23], [-6.34, 7.38, 10.01], [-7.87, 4.92, 10.06], [-8.05, 6.19, 10.9], [-7.69, 3.64, 10.89], [-7.35, 8.56, 11.52], [-5.32, 6.19, 11.52], [-9.07, 7.38, 12.36], [-5.14, 4.92, 12.36], [-11.83, 4.54, 13.2], [-3.91, 5.3, 13.2], [-5.11, 7.76, 13.85], [-7.56, 7.0, 13.85], [-7.87, 4.92, 14.68], [-6.34, 7.38, 14.68], [-9.6, 3.73, 15.52], [-6.14, 6.11, 15.52], [-3.4, 6.11, 16.17], [-9.27, 8.64, 16.17], [-5.14, 4.92, 17.0], [-9.07, 7.38, 17.0], [-4.83, 7.0, 17.84], [-7.84, 7.76, 17.84], [-6.64, 5.3, 18.49], [-9.1, 4.54, 18.49], [-6.34, 7.38, 19.32], [-7.87, 4.92, 19.32], [-8.06, 6.18, 20.19], [-7.67, 3.63, 20.14], [-7.34, 8.56, 20.92], [-5.28, 6.17, 20.74], [-9.07, 7.38, 21.77], [-5.1, 4.91, 21.6], [-11.84, 4.52, 22.61], [-3.88, 5.28, 22.46], [-5.07, 7.77, 22.99], [-7.55, 7.08, 23.4], [-7.71, 4.9, 23.92], [-6.12, 7.27, 24.02], [-9.06, 3.53, 25.03], [-5.86, 5.89, 24.59], [-9.09, 6.06, 6.82], [-1.17, 3.77, 6.81], [-10.61, 4.91, 7.84], [-1.2, 2.46, 7.6], [-10.35, 7.1, 8.49], [0.07, 2.74, 8.5], [-12.1, 5.27, 9.22], [1.83, 4.57, 9.23], [1.54, 2.46, 10.01], [-0.0, 0.0, 10.06], [-0.18, 1.27, 10.9], [-10.09, 8.56, 10.89], [0.52, 3.65, 11.52], [-10.79, 6.19, 11.52], [-1.2, 2.46, 12.36], [-10.61, 4.92, 12.36], [-0.89, 4.54, 13.2], [-9.38, 5.3, 13.2], [-10.58, 7.76, 13.85], [0.31, 2.08, 13.85], [0.0, 0.0, 14.68], [1.54, 2.46, 14.68], [1.34, 3.73, 15.52], [-11.61, 6.11, 15.52], [-8.87, 6.11, 16.17], [-1.4, 3.73, 16.17], [-10.61, 4.92, 17.0], [-1.2, 2.46, 17.0], [-10.3, 7.0, 17.84], [0.03, 2.84, 17.84], [-12.12, 5.3, 18.49], [1.85, 4.54, 18.49], [1.54, 2.46, 19.32], [0.0, 0.0, 19.32], [-0.2, 1.29, 20.14], [-10.08, 8.57, 20.19], [0.48, 3.67, 20.74], [-10.81, 6.19, 20.92], [-1.23, 2.46, 21.61], [-10.61, 4.92, 21.76], [-0.92, 4.55, 22.46], [-9.38, 5.31, 22.61], [-10.59, 7.67, 23.4], [0.27, 2.07, 23.0], [2.91, 4.93, 23.92], [1.32, 2.56, 24.02], [1.06, 3.94, 24.59], [-12.16, 6.31, 25.03], [-1.22, 1.14, 6.82], [-6.64, 3.77, 6.81], [0.33, 4.91, 7.84], [-3.6, 7.37, 7.6], [-2.48, 2.19, 8.49], [-5.4, 2.74, 8.5], [-1.16, 5.27, 9.22], [-3.65, 4.57, 9.23], [-3.94, 2.46, 10.01], [-2.4, 4.92, 10.06], [-2.58, 6.19, 10.9], [-2.22, 3.64, 10.89], [-4.95, 3.65, 11.52], [-2.92, 1.27, 11.52], [-6.67, 2.46, 12.36], [0.34, 4.92, 12.36], [-6.36, 4.54, 13.2], [1.56, 5.3, 13.2], [-2.71, 2.84, 13.85], [-5.16, 2.08, 13.85], [-2.4, 4.92, 14.68], [-3.94, 2.46, 14.68], [-4.13, 3.73, 15.52], [-0.67, 6.11, 15.52], [-1.0, 1.19, 16.17], [-6.87, 3.73, 16.17], [0.34, 4.92, 17.0], [-6.67, 2.46, 17.0], [-2.43, 2.08, 17.84], [-5.44, 2.84, 17.84], [-1.17, 5.3, 18.49], [-3.63, 4.54, 18.49], [-3.94, 2.46, 19.32], [-2.4, 4.92, 19.32], [-2.59, 6.19, 20.16], [-2.21, 3.65, 20.16], [-4.9, 3.62, 20.8], [-2.97, 1.3, 20.8], [-6.64, 2.46, 21.61], [0.3, 4.92, 21.6], [-6.37, 4.54, 22.38], [1.57, 5.29, 22.38], [-2.67, 2.8, 23.22], [-5.2, 2.12, 23.22], [-2.4, 4.92, 23.95], [-3.94, 2.46, 24.06], [-4.08, 3.76, 24.87], [-0.73, 6.07, 24.87], [-1.98, 2.94, 36.11], [-0.45, 5.4, 36.33], [-0.45, 5.4, 33.29], [-1.99, 2.94, 33.31], [-1.98, 2.98, 30.32], [-0.44, 5.43, 30.26], [-0.4, 5.46, 27.28], [-1.92, 3.0, 27.24], [-6.71, 5.89, 36.11], [-8.24, 3.43, 36.33], [-8.25, 3.43, 33.29], [-6.71, 5.89, 33.31], [-6.74, 5.83, 30.39], [-8.28, 3.37, 30.36], [-8.35, 3.34, 27.47], [-6.82, 5.78, 27.4], [-2.81, 6.87, 36.11], [-4.35, 4.41, 36.33], [-4.35, 4.42, 33.29], [-2.82, 6.87, 33.31], [-2.83, 6.84, 30.32], [-4.37, 4.39, 30.26], [-4.4, 4.36, 27.29], [-2.88, 6.82, 27.24], [1.91, 3.92, 36.11], [0.38, 1.46, 36.33], [0.37, 1.47, 33.29], [1.91, 3.92, 33.31], [1.93, 3.99, 30.39], [0.4, 1.53, 30.36], [0.48, 1.56, 27.47], [2.02, 4.04, 27.4], [-10.6, 4.9, 36.11], [-9.07, 7.36, 36.33], [-9.07, 7.37, 33.29], [-10.61, 4.91, 33.31], [-10.61, 4.91, 30.45], [-9.07, 7.37, 30.4], [-9.07, 7.37, 27.63], [-10.61, 4.91, 27.54]], "largest_force_eV_per_A": 0.058}, "run_times": ["structure search with the learned potential PET-MAD and D3 (184 atoms): 747 s on 16 vCPUs (AMD EPYC).", "r²SCAN+rVV10 potentials and edges of a bulk crystal in our DFT code (12 atoms): 5 s on 16 vCPUs (AMD EPYC).", "HSE06 band edges of a bulk crystal in our DFT code (12 atoms): 14 s on 16 vCPUs (AMD EPYC).", "r²SCAN+rVV10 relaxation of a slab in our DFT code, 3 runs (40 to 184 atoms): 42 to 575 s each on 16 vCPUs (Intel Xeon).", "r²SCAN+rVV10 single point of a slab in our DFT code, 3 runs (40 to 184 atoms): 26 to 313 s each on 16 vCPUs (AMD EPYC, Intel Xeon)."]}